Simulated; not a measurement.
{"subject": "Segregation of Ti to the Σ3 (110) twist boundary of Mo (bcc)", "series": ["Guests at the Σ3 (110) twist boundary of Mo (bcc), in which the guest changes", "Ti at the grain boundaries of Mo (bcc), in which the boundary changes", "Ti at the Σ3 (110) twist boundary of bcc metals, in which the host changes"], "method": "Plane-wave PAW r²SCAN, at a cutoff of 450 eV, with no spin–orbit coupling, zero-point energy or entropy. The periodic cell has 156 sites and one guest for every 0.84 nm² of the boundary, 9.5 Å from its images. Its size is fixed, and its second boundary, whose atoms are held, is 15.6 Å away. The learned potential PET-MAD proposed forms at the boundary from 27 starts. r²SCAN relaxed 12 of those forms, mostly the likeliest to be lowest. The perfect crystal, in a cell of 128 sites, was searched likewise. The starts had the guest both on sites and in holes, and an atom that it replaces goes to the perfect crystal. The boundary has more symmetry than the whole cell, so some of the forms that were relaxed may be near copies. Only the lowest of any that match is listed. A guest beside a vacancy wasn't tried, and a large one may lie lower there. Relaxations ran to 0.015 eV/Å, looser than the program's default, on 4 k-points with a Gaussian smearing of 0.25 eV. Each energy is a single point on 23 k-points, at a smearing of 0.15 eV, with a search for lower electronic states, extrapolated to no smearing. In those the program solves a few k-points and interpolates to the rest, which isn't its default, and the search's trials take a coarser mesh. The other cells' meshes are about as dense. The other methods are such single points on r²SCAN's lowest structures, scaled to their own volume of Mo: PBEsol (330 eV, lengths × 0.9932) and RPBE (330 eV, lengths × 1.008). Neighbours are an element's atoms up to 1.25 times as far as its nearest. A segregation energy is a form's energy less that of the guest's lowest form in the perfect crystal, so a negative one means that the boundary binds it. Whether the guest would dissolve or precipitate isn't tested.", "known_errors": "In our tests on 14 cases in metals, twice the area moved the lowest segregation energy by 0.04 eV on average (6% of the mean size, and at most 0.20 eV), and the change in the work of separation by 0.05 eV on average (5% of the mean size, and at most 0.39 eV). Harder searches on other potentials found a form over 0.05 eV lower, in the bulk or at the boundary, in none of 40 random cases, and on the faces in 1 of 40.", "lab_check": "This sort missed its lab check, of segregation energies in metals. Differences between guests' enthalpies in one metal were off by 0.43 eV, or 139% of their measured size. The median of three of our higher-energy boundaries stood for a polycrystal. Ours is the lowest site's energy at 0 K, while a measurement is made hot, and averages over many sites.", "clean_boundary": {"method": "r²SCAN", "crystal": "bcc", "sigma": 3, "disorientation_deg": 60.0, "energy_J_m2": 0.673, "excess_volume_A": 0.07, "work_of_separation_J_m2": 5.39, "roomiest_hole_radius_A": 1.93, "roomiest_hole_radius_in_the_bulk_A": 1.76, "repeat_in_coincidence_cells": 1, "found_by": "A search of 2,604 trials on interatomic potentials, ranked by the learned PET-MAD, varied the grains' slide, the boundary's number of atoms and its repeat, at the crystal's composition. r²SCAN relaxed the lowest candidates, and this is the lowest of those that ended soundly, or the simplest that ties with it."}, "in_the_perfect_crystal": [{"form": "in place of Mo", "r²SCAN": {"site_without_the_guest": {"neighbours": "14 Mo at a mean 2.91 Å", "Voronoi_volume_A3": 15.6}, "guest_to_neighbours_A": {"Mo": [2.74, 2.74, 2.74, 2.74, 2.74, 2.74, 2.74, 2.74, 3.14, 3.14, 3.14, 3.14, 3.14, 3.14]}, "guest_Voronoi_volume_A3": 15.8, "largest_move_of_the_host_A": 0.01, "guest_Bader_charge_e": 1.2}}], "at_the_boundary": [{"form": "in place of Mo, 3.4 Å from the plane (the tightest site)", "r²SCAN": {"site_without_the_guest": {"neighbours": "14 Mo at a mean 2.90 Å", "Voronoi_volume_A3": 15.5}, "guest_to_neighbours_A": {"Mo": [2.73, 2.73, 2.73, 2.73, 2.74, 2.74, 2.75, 2.75, 3.1, 3.11, 3.13, 3.13, 3.14, 3.14]}, "guest_Voronoi_volume_A3": 15.6, "largest_move_of_the_host_A": 0.03, "guest_Bader_charge_e": 1.21, "segregation_energy_eV": 0.12}}, {"form": "in place of Mo, 1.1 Å from the plane (the roomiest site)", "r²SCAN": {"site_without_the_guest": {"neighbours": "14 Mo at a mean 2.93 Å", "Voronoi_volume_A3": 16.1}, "guest_to_neighbours_A": {"Mo": [2.74, 2.74, 2.75, 2.76, 2.77, 2.77, 2.78, 2.81, 3.12, 3.14, 3.15, 3.16, 3.18, 3.22]}, "guest_Voronoi_volume_A3": 16.2, "largest_move_of_the_host_A": 0.03, "guest_Bader_charge_e": 1.21, "segregation_energy_eV": 0.19}}], "lowest_form": {"segregation_energy_eV": {"r²SCAN": 0.12, "PBEsol": 0.12, "RPBE": 0.12}, "agreement": "The methods agree on the sign. In r²SCAN, PBEsol and RPBE the guest prefers the bulk. They span 0.00 eV, or 0% of the largest."}, "cohesion": {"method": "The cell is parted at the weakest cut that was found for the clean boundary (others may be as weak) by 13 Å of vacuum, with a dipole correction, and relaxed. The change in the work of separation is the guest's energy on the faces less that in its lowest form at the boundary (Rice and Wang's measure), so a positive one strengthens it and a negative one embrittles it. This is ideal brittle parting, with no plasticity, and it matters only as far as the guest gathers there. r²SCAN relaxed 2 of the potential's forms on the faces.", "lab_check": "This sort passed its lab check, of the sign of a guest's effect on cohesion in metals. Most of those measurements are loose, and the size of the change is unchecked.", "with_the_guest_in_its_lowest_form_on_or_just_under_either_face": {"form": "in place of Mo, in the outermost plane of a face", "r²SCAN": {"site_without_the_guest": {"neighbours": "10 Mo at a mean 2.86 Å"}, "guest_to_neighbours_A": {"Mo": [2.74, 2.74, 2.76, 2.76, 2.77, 2.77, 3.13, 3.13, 3.14, 3.14]}, "largest_move_of_the_host_A": 0.04, "guest_Bader_charge_e": 1.06, "change_in_work_function_eV": -0.03, "segregation_energy_eV": -0.07}, "change_in_work_of_separation_eV_per_guest": {"r²SCAN": -0.2, "PBEsol": -0.22, "RPBE": -0.19}, "at_this_coverage": {"r²SCAN": {"J_m2": -0.04, "percent_of_the_clean_work": -0.7}}, "agreement": "The methods agree on the sign. In r²SCAN, PBEsol and RPBE it lowers the work of separation of the boundary. They span 0.03 eV, or 14% of the largest."}, "with_the_guest_left_where_that_cut_finds_it": "That cut misses the guest, which stays 2.1 Å under a face."}, "structure": {"about": "The lowest form at the boundary, relaxed in r²SCAN, in Å, from the guest outwards. The boundary is normal to z.", "cell": [[7.718, 5.457, 0.0], [-7.718, 5.457, 0.0], [-1.294, -1.03, 29.101]], "atoms": "Ti 0.00 0.00 0.00; Mo 1.29 -0.91 2.22; Mo -1.29 0.92 2.22; Mo -1.29 0.91 -2.23; Mo 1.29 -0.91 -2.23; Mo 0.00 -2.74 0.00; Mo 0.00 2.74 0.00; Mo -2.59 -0.92 0.01; Mo 2.59 0.92 0.01; Mo -1.27 -1.78 2.20; Mo 1.27 1.79 2.20; Mo 1.29 1.81 -2.20; Mo -1.29 -1.81 -2.20; Mo 2.57 -1.81 0.02; Mo -2.57 1.81 0.02; Mo 0.00 0.00 -4.44; Mo -3.86 0.00 -2.21; Mo 3.86 0.00 -2.21; Mo -1.29 3.64 -2.21; Mo 1.29 -3.64 -2.21; Mo 1.28 -3.65 2.21; Mo -1.28 3.66 2.21; Mo 3.86 -0.01 2.28; Mo -3.86 -0.01 2.28; Mo 0.00 -0.05 4.51; Mo -1.28 -4.53 2.21; Mo 0.00 2.73 -4.44; Mo 0.00 -2.73 -4.44; Mo -3.86 2.73 -2.20; Mo 2.58 0.91 -4.44; Mo -2.57 -0.91 -4.44; Mo 3.86 2.73 -2.21; Mo 1.29 4.55 -2.21; Mo 5.14 -0.91 0.02; Mo -5.14 0.91 0.02; Mo -3.86 2.72 2.28; Mo 0.00 2.68 4.51; Mo -3.86 -2.74 2.29; Mo -0.01 -2.78 4.51; Mo -2.59 0.86 4.58; Mo 2.58 -1.00 4.58; Mo -2.57 1.82 -4.43; Mo 2.57 -1.82 -4.43; Mo 5.14 1.81 0.02; Mo -5.14 -1.81 0.02; Mo 0.00 -5.46 0.00; Mo 2.57 1.74 4.58; Mo -2.58 -1.88 4.57; Mo 2.58 3.64 -4.44; Mo -2.58 3.58 4.57; Mo -5.14 0.91 -4.44; Mo -1.29 0.91 -6.67; Mo 1.29 -0.91 -6.67; Mo 5.14 -0.91 -4.44; Mo 6.43 0.91 -2.21; Mo -6.44 -0.92 2.22; Mo 5.13 0.85 4.58; Mo 1.28 0.85 6.77; Mo -5.14 -0.99 4.58; Mo -1.29 -0.98 6.77; Mo -1.29 -1.82 -6.67; Mo 1.29 1.82 -6.67; Mo 5.14 1.82 -4.44; Mo 0.00 5.46 -4.44; Mo -5.14 1.74 4.58; Mo -1.29 1.75 6.77; Mo 1.28 -1.88 6.77; Mo -1.29 3.64 -6.67; Mo 1.29 -3.64 -6.67; Mo -3.86 0.00 -6.67; Mo 3.86 0.00 -6.67; Mo 1.28 3.58 6.77; Mo 3.86 -0.07 6.78; Mo -3.86 -0.07 6.78; Mo -1.29 -3.71 6.77; Mo 1.29 4.54 -6.67; Mo 3.86 2.73 -6.68; Mo -3.86 2.73 -6.68; Mo -1.29 4.48 6.77; Mo -3.86 2.66 6.78; Mo -3.86 -2.80 6.78; Mo 0.00 0.00 -8.88; Mo -7.72 -0.05 4.51; Mo -0.01 -0.06 8.99; Mo 0.00 2.73 -8.88; Mo 0.00 -2.73 -8.88; Mo -2.57 -0.91 -8.90; Mo 2.58 0.91 -8.90; Mo 6.43 0.91 -6.67; Mo 0.00 2.66 8.99; Mo -6.44 0.85 6.77; Mo -2.57 0.85 9.00; Mo 2.57 -0.98 8.99; Mo -0.01 -2.79 8.99; Mo -2.57 1.82 -8.90; Mo 2.58 -1.82 -8.90; Mo 2.57 1.75 8.99; Mo -2.57 -1.88 9.00; Mo 2.58 3.64 -8.90; Mo -2.57 3.58 9.00; Mo -5.14 0.91 -8.90; Mo 5.15 -0.91 -8.90; Mo 5.14 0.85 8.99; Mo -5.15 -0.98 8.99; Mo 0.00 5.45 -8.88; Mo 5.15 1.82 -8.90; Mo -5.15 1.75 8.99; Mo 1.28 -0.93 -11.09; Mo -1.28 0.92 -11.10; Mo 1.28 1.80 -11.09; Mo -1.28 -1.81 -11.10; Mo 1.28 0.84 11.22; Mo -1.29 -0.97 11.23; Mo -1.29 1.75 11.23; Mo 1.28 -1.89 11.22; Mo 1.28 -3.66 -11.09; Mo -1.28 3.65 -11.10; Mo -3.86 0.01 -11.16; Mo 3.86 0.01 -11.16; Mo 1.28 3.57 11.22; Mo -7.72 -0.06 8.99; Mo 3.86 -0.06 11.22; Mo -3.86 -0.06 11.22; Mo -1.29 -3.70 11.23; Mo 1.28 4.53 -11.09; Mo -3.86 2.74 -11.16; Mo 3.86 2.74 -11.16; Mo -1.29 4.48 11.23; Mo -3.86 2.67 11.23; Mo -3.86 -2.79 11.22; Mo 6.44 0.92 -11.10; Mo -6.44 0.84 11.22; Mo 0.00 0.04 -13.39; Mo -0.01 -0.06 13.45; Mo 0.00 -2.68 -13.39; Mo 0.00 2.77 -13.39; Mo -0.01 2.67 13.45; Mo 2.57 -0.97 13.44; Mo -2.57 0.84 13.45; Mo 2.58 -0.86 -13.46; Mo -0.01 -2.79 13.45; Mo -2.58 0.98 -13.46; Mo 2.57 1.76 13.44; Mo -2.58 -1.75 -13.46; Mo -2.58 -1.89 13.45; Mo 2.58 1.87 -13.46; Mo -2.58 3.57 13.45; Mo 5.14 0.84 13.45; Mo -5.15 -0.97 13.44; Mo -5.13 -0.86 -13.46; Mo 5.14 0.98 -13.46; Mo 0.00 5.50 -13.39; Mo -5.15 1.76 13.44; Mo 5.14 -1.75 -13.46; Mo -5.13 1.87 -13.46; Mo -7.72 -0.06 13.45"}, "run_times": ["relaxations with the learned potential PET-MAD, which propose the guest's sites, 3 runs (128 to 156 atoms): 71 to 99 s each on 16 vCPUs (AMD EPYC, Intel Xeon).", "r²SCAN relaxation, 18 runs (128 to 156 atoms): 177 to 1,068 s each on 8 vCPUs (AMD EPYC, Intel Xeon).", "r²SCAN single point, with a search for lower electronic states, in the DFT code, 9 runs (128 to 156 atoms): 340 to 4,067 s each on 16 vCPUs (AMD EPYC, Intel Xeon).", "r²SCAN single point, with a search for lower electronic states, in the DFT code, 2 runs (128 to 156 atoms): 35 to 82 s each on one H200.", "PBEsol stresses of the perfect crystal, for its lattice, in the DFT code (1 atoms): 5 s on 16 vCPUs (AMD EPYC).", "PBEsol single point, with a search for lower electronic states, in the DFT code, 2 runs (128 atoms): 21 to 29 s each on one H200.", "RPBE stresses of the perfect crystal, for its lattice, in the DFT code (1 atoms): 4 s on 16 vCPUs (AMD EPYC).", "RPBE single point, with a search for lower electronic states, in the DFT code (128 atoms): 19 s on one H200.", "RPBE single point, with a search for lower electronic states, in the DFT code (128 atoms): 17 s on one H100.", "PBEsol single point, with a search for lower electronic states, in the DFT code, 5 runs (156 atoms): 624 to 1,455 s each on 16 vCPUs (AMD EPYC, Intel Xeon, Intel Xeon 6975P-C).", "RPBE single point, with a search for lower electronic states, in the DFT code, 5 runs (156 atoms): 725 to 2,663 s each on 16 vCPUs (AMD EPYC, AMD EPYC 9755, Intel Xeon, Intel Xeon 6975P-C).", "r²SCAN relaxation (156 atoms): 14 s on one H200.", "r²SCAN relaxation, 3 runs (156 atoms): 304 to 1,692 s each on 16 vCPUs (AMD EPYC 9R45, Intel Xeon, Intel Xeon 6975P-C).", "r²SCAN single point, with a search for lower electronic states, in the DFT code, in which at least one calculation stopped for want of memory, 2 runs: 293 to 348 s each on 16 vCPUs (Intel Xeon).", "r²SCAN single point, with a search for lower electronic states, in the DFT code, 2 runs (156 atoms): 1,343 to 2,605 s each on 32 vCPUs (AMD EPYC 9755, Intel Xeon)."]}